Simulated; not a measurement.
{"formula": "TaNi12In3", "space_group": "P4/mmm", "property": "orbital make-up of the electronic states", "method": {"name": "r²SCAN, with Löwdin's projections of the states", "program": "our DFT code", "known_error": "In our tests on 61 crystals, our DFT code and VASP agreed within 0.05 eV on a centre and 1 point on a share nine times in ten, but another choice of orbitals often changes a share by 10 to 60% of itself, and typically moves a centre by 0.1 eV, or by 0.3 for an early metal's d and 0.7 for a metal's p."}, "notes": ["Our DFT code projects the states on free atoms' orbitals, made orthogonal by Löwdin's method, and our own script averages over energy, so counts and shares are approximate.", "A shell's centre is the mean energy of the middle 80% of its filled states, over all its element's atoms, and its marks are the means around their 10% and 90% points. Its count includes its share of the bonds, so a formally empty shell has one too.", "Energies are from the Fermi level, and states are counted down to −12 eV, or −17 for Ta 5d, In 5s and In 5p. A shell may have gaps between its marks, so its centre is a mean and needn't be a level. Weight in a distant band can pull a mark far out, and the centre too.", "Densities of states are of both spins, and are converged to about 5%, except beside narrow peaks and in dips. Those at the Fermi level are averaged over about 0.1 eV, so beside a steep edge they take in its tail.", "The rest of the states lies in shells that aren't named, such as most elements' outer s, or in no orbital, as between the atoms. Most metals' empty p shells aren't projected on, so their neighbours' counts and shares take in part of that weight.", "These states are calculated without spin–orbit coupling, which would split In 5p and Ta 5d."], "caution": "The crystal's structure or ground state is in some doubt; see the notes after the results.", "structure": {"cell": {"a": 3.677, "c": 14.726}, "sites": [["Ta", "1a", 0, 0, 0], ["Ni", "1c", 0.5, 0.5, 0], ["Ni", "1d", 0.5, 0.5, 0.5], ["Ni", "2h", 0.5, 0.5, 0.2471], ["Ni", "4i", 0, 0.5, 0.1189], ["Ni", "4i", 0, 0.5, 0.374], ["In", "1b", 0, 0, 0.5], ["In", "2g", 0, 0, 0.2481]], "relaxed_in": "r²SCAN", "starting_structure": "a guess, made by putting other elements into a known structure and scaling its cell"}, "values": {"filled_shells": {"Ta 5d": {"electrons_per_atom": 4.1, "centre_eV": -3.47, "lower_mark_eV": -5.1, "upper_mark_eV": -1.3}, "Ni 3d": {"electrons_per_atom": 8.9, "centre_eV": -1.81, "lower_mark_eV": -3.4, "upper_mark_eV": -0.6}, "In 5s": {"electrons_per_atom": 1.3, "centre_eV": -6.66, "lower_mark_eV": -9.1, "upper_mark_eV": -2.1}, "In 5p": {"electrons_per_atom": 2.5, "centre_eV": -4.04, "lower_mark_eV": -7.2, "upper_mark_eV": -1.7}}, "states_at_the_fermi_level_per_eV_per_atom": 0.54, "mean_states_per_eV_per_atom_in_ranges_from_the_fermi_level": {"−1.5 to 0 eV": 2.0, "−0.3 to 0 eV": 0.73, "0 to 0.3 eV": 0.45, "0 to 1.5 eV": 0.51}, "shares_at_the_fermi_level_percent": {"Ni 3d": 83, "In 5p": 5, "In 5s": 3, "Ta 5d": 2, "the rest": 7}, "states_at_the_fermi_level_per_eV_per_atom_of_its_element": {"Ta 5d": 0.2, "Ni 3d": 0.6, "In 5s": 0.088, "In 5p": 0.14}}, "ground_state": {"method": "r²SCAN", "program": "our DFT code", "energy_above_hull_meV_per_atom": 35, "magnetic_order": "ferromagnetic", "kind_of_order_is_decided_in_this_method": false}, "notes_on_the_results": {"notes": ["Within 1.5 eV of the Fermi level the density of states, per eV and atom and averaged over about 0.1 eV, is highest (3.07) at −1.20 eV. Within 1.5 eV of the Fermi level it is lowest (0.25) at +0.40 eV.", "The remaining notes are on the crystal's structure and ground state.", "The magnetic order is undecided, since the lowest states are too close to rank with confidence. DFT often gives a metal weak moments that the real one lacks, so this one's may not be real."]}, "run_times": {"this_property": ["Our DFT code, r²SCAN single point with density of states (16 atoms, 300 k-points, 1,620-point k-mesh for the density of states, spin-polarised): 2.3 min on 16 vCPUs (Intel Xeon)."]}}